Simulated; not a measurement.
{"material": "I-42d ZnSiAs₂(110) on P-4m2 Si₃Ge(112) [diamond structure (110)]", "family": "junctions of semiconductors and insulators", "design": {"substrate": "Si3Ge", "film": "ZnSiAs2", "fit": 1}, "method": "One abrupt interface between two stoichiometric slabs in vacuum, at 0 K, with the film strained to the substrate. Indices are on the axes of each space group's standard setting. Each crystal was relaxed beforehand in r²SCAN+rVV10 in VASP. The learned potential PET-MAD ranked its faces and endings, and with D3 chose the arrangement, and but for magnetic metals and some other magnets set the film's thinning and inner displacements and each slab's far face, which DFT holds as they are. r²SCAN+rVV10 in our DFT code (PAW, 480 eV, dipole correction) relaxed up to 6 Å on each side of the interface, and the same atoms of each slab alone, for up to three pairs of endings. The values are those of the pair with the highest work of separation less the cost of its two cuts, which is the potential's less what the bare slabs gain in DFT. Band edges are those of the unstrained bulk crystals in HSE06, plus any spin–orbit shift from r²SCAN in VASP, lined up by the atoms' potentials in each slab's middle, and followed to the interface along any field there.", "check_against_measurements": {"summary": "The valence offsets were compared with published measurements on 103 pairs, whatever face was measured, and the conduction offsets on 40, many of them derived from measured gaps. They were 0.91 and 0.93 eV off (root mean square). Half of the valence offsets were within 0.38 eV, but 19 missed by over 1 eV, and the worst by 3.9 eV. Sorted afterwards, those with a face that is said to be made neutral by a partly filled plane, or with a warning of a field, did no better than predicting no change, and those with a gap of over 6 eV were about 1.2 eV off. The work and the dipole are unchecked. About a fifth of the library was added after this comparison: most of its magnets, ordered alloys and semimetals, every crystal of over 24 atoms, and those with Pr, Nd or a noble gas.", "properties": {"valence offset": {"bar": "missed, with a mean error in a change of 0.92 eV, against a bar of 0.35 and 1.76 for predicting no change", "least_change_taken_as_resolved": "0.95 eV"}, "conduction offset": {"bar": "missed, with a mean error in a change of 0.70 eV, against a bar of 0.35 and 1.42 for predicting no change", "least_change_taken_as_resolved": "0.95 eV"}}}, "known_limit": "Our DFT code often warns that a k-mesh, which is shifted off Γ, lacks the crystal's symmetry. For 107 bulk crystals with that warning, the HSE06 gaps were within 0.1 eV of VASP's. Its effect on the slabs is untested.", "warnings": ["Si₃Ge is a small ordered cell, which stands for a crystal whose mixed atoms are usually disordered. Its gap and band edges may differ from a random one's by a few tenths of an eV.", "Nothing tests how far the two crystals would react in time, or whether this interface could be grown. Other faces, endings or oxygen contents can give very different values."], "caution": "Some of these results are doubtful; see the notes after them.", "substrate": {"formula": "Si3Ge", "space_group": "P-4m2", "lattice_lengths_A": [3.868, 3.868, 5.496], "face": "(112)", "cells_in_the_ending": 1, "outer_planes_before_relaxing": "Si₃Ge, Si₃Ge at 2.0 Å", "on_the_relaxed_bare_face": "each element's outermost atom lies at a depth of 0.0 Å for Ge and 0.3 Å for Si", "hse06_gap_eV": 0.82, "r2scan_rvv10_gap_without_spin_orbit_coupling_eV": 0.47, "spin_orbit_coupling_included": true, "bare_ionisation_energy_eV": 5.23, "bare_electron_affinity_eV": 4.41}, "film": {"formula": "ZnSiAs2", "space_group": "I-42d", "lattice_lengths_A": [5.592, 5.592, 10.902], "face": "(110)", "cells_in_the_ending": 1, "outer_planes_before_relaxing": "ZnSiAs₂, ZnSiAs₂ at 2.0 Å", "on_the_relaxed_bare_face": "each element's outermost atom lies at a depth of 0.0 Å for As, 0.8 Å for Zn and 0.9 Å for Si", "note": "The lattice lengths are the unstrained crystal's, and the bare levels the strained film's.", "hse06_gap_eV": 1.69, "r2scan_rvv10_gap_without_spin_orbit_coupling_eV": 1.37, "spin_orbit_coupling_included": true, "bare_ionisation_energy_eV": 5.34, "bare_electron_affinity_eV": 3.65}, "fit": "2 cells of ZnSiAs₂(110) on 2 of Si₃Ge(112), with [1-10] along [11-1], in 84.8 Å² and 200 atoms; the film is strained by +0.4% and −1.9% in the plane and +0.3% along its normal", "values": {"valence_offset_eV": -0.33, "conduction_offset_eV": 0.54, "work_of_separation_J_per_m2": 2.45, "shortest_distance_across_A": 2.34, "interface_dipole_eV": -0.22, "alignment": "straddling (type I), with the lower conduction edge in Si₃Ge and the higher valence edge in Si₃Ge"}, "standard_errors": {}, "definitions": {"valence_offset_eV": "The film's valence edge less the substrate's.", "conduction_offset_eV": "The film's conduction edge less the substrate's.", "work_of_separation_J_per_m2": "The energy to part the interface into two relaxed slabs, with the film still strained.", "shortest_distance_across_A": "The shortest distance between an atom of the substrate and one of the film.", "interface_dipole_eV": "How far joining raises the film's levels against the substrate's, from where a common vacuum level puts them."}, "search": ["the learned potential PET-MAD, with D3's dispersion, relaxed 32 placings, and has a work of separation of 2.48 J/m² for this one", "Si₃Ge ends, before relaxing and in one cell of its face, in Si₃Ge, Si₃Ge at 2.0 Å", "ZnSiAs₂ ends, before relaxing and in one cell of its face, in ZnSiAs₂, ZnSiAs₂ at 2.0 Å", "Si₃Ge's indices are on its ordered cell's axes, and its (112) is the (110) face of its parent diamond structure", "the far face of Si₃Ge, away from the interface, is capped with hydrogen, which the count of atoms includes"], "other_endings": [], "bonding": "shortest distance across 2.34 Å (Zn–Si, the film's atom first); contacts within 1.17 times their covalent radii and 0.7 Å of both atoms' shortest: Zn–Si 1.2 per nm² at 2.34 Å, As–Si 4.7 per nm² at 2.36–2.41 Å, Zn–Ge 1.2 per nm² at 2.37 Å, Si–Si 1.2 per nm² at 2.38 Å, Si–Ge 1.2 per nm² at 2.40 Å", "structure": {"cell_A": [[0.0, 7.754, 0.0], [-10.941, 0.0, 0.0], [0.0, 0.0, 60.48]], "symbols": "Si Ge Si Si Si Ge Si Si Si Ge Si Si Si Ge Si Si Si Ge Si Si Si Ge Si Si Si Ge Si Si Si Ge Si Si Si Ge Si Si Si Ge Si Si Si Ge Si Si Si Ge Si Si H H H H Si Ge Si Si Si Ge Si Si Si Ge Si Si Si Ge Si Si Si Ge Si Si Si Ge Si Si Si Ge Si Si Si Ge Si Si Si Ge Si Si Si Ge Si Si Si Ge Si Si Si Ge Si Si H H H H As Zn Si As As Zn Si As As Zn Si As As Zn Si As As Zn Si As As Zn Si As As Zn Si As As Zn Si As As Zn Si As As Zn Si As As Zn Si As As Zn Si As As Zn Si As As Zn Si As As Zn Si As As Zn Si As As Zn Si As As Zn Si As As Zn Si As As Zn Si As As Zn Si As As Zn Si As As Zn Si As As Zn Si As", "substrate_atoms": 104, "positions_from_the_learned_potential_A": [[-4.06, 3.8, 8.13], [-2.75, 5.78, 8.15], [-2.75, 1.87, 8.17], [-4.12, 7.72, 8.17], [-1.36, 1.85, 10.05], [-5.46, 3.82, 10.06], [-5.47, 7.69, 10.08], [-1.37, 5.77, 10.09], [-4.1, 7.66, 11.99], [-2.74, 1.87, 12.01], [-2.73, 5.75, 12.01], [-4.1, 3.84, 12.03], [-1.37, 5.72, 13.92], [-5.47, 7.68, 13.94], [-5.47, 3.8, 13.94], [-1.37, 1.89, 13.96], [-4.1, 3.79, 15.86], [-2.74, 5.75, 15.88], [-2.74, 1.88, 15.88], [-4.1, 7.71, 15.9], [-1.37, 1.86, 17.8], [-5.47, 3.82, 17.82], [-5.47, 7.7, 17.82], [-1.37, 5.78, 17.84], [-4.1, 7.69, 19.74], [-2.74, 1.89, 19.76], [-2.74, 5.77, 19.76], [-4.1, 3.85, 19.78], [-1.37, 5.76, 21.68], [-5.47, 7.72, 21.7], [-5.47, 3.84, 21.7], [-1.37, 1.92, 21.72], [-4.1, 3.83, 23.62], [-2.74, 5.79, 23.63], [-2.74, 1.91, 23.63], [-4.1, 7.75, 23.65], [-1.37, 1.88, 25.56], [-5.47, 3.84, 25.58], [-5.48, 7.72, 25.55], [-1.37, 5.81, 25.59], [-4.13, 7.69, 27.47], [-2.74, 1.88, 27.53], [-2.75, 5.8, 27.5], [-4.09, 3.87, 27.54], [-1.36, 5.72, 29.39], [-5.4, 7.72, 29.47], [-5.46, 3.83, 29.46], [-1.29, 1.96, 29.44], [-4.94, 3.8, 6.93], [-1.85, 5.8, 6.91], [-1.89, 1.84, 6.94], [-4.99, 7.72, 6.95], [-9.53, 3.8, 8.13], [-8.22, 5.78, 8.15], [-8.22, 1.87, 8.17], [-9.59, 7.72, 8.17], [-6.83, 1.85, 10.05], [-10.94, 3.82, 10.06], [-0.0, 7.69, 10.08], [-6.84, 5.77, 10.09], [-9.57, 7.66, 11.99], [-8.21, 1.87, 12.01], [-8.2, 5.75, 12.01], [-9.57, 3.84, 12.03], [-6.84, 5.72, 13.92], [0.0, 7.68, 13.94], [0.0, 3.8, 13.94], [-6.84, 1.89, 13.96], [-9.57, 3.79, 15.86], [-8.21, 5.75, 15.88], [-8.21, 1.88, 15.88], [-9.57, 7.71, 15.9], [-6.84, 1.86, 17.8], [0.0, 3.82, 17.82], [0.0, 7.7, 17.82], [-6.84, 5.78, 17.84], [-9.57, 7.69, 19.74], [-8.21, 1.89, 19.76], [-8.21, 5.77, 19.76], [-9.57, 3.85, 19.78], [-6.84, 5.76, 21.68], [0.0, 7.72, 21.7], [0.0, 3.84, 21.7], [-6.84, 1.92, 21.72], [-9.57, 3.83, 23.62], [-8.21, 5.79, 23.63], [-8.21, 1.91, 23.63], [-9.57, 7.75, 23.65], [-6.84, 1.88, 25.55], [-0.01, 3.84, 25.56], [-10.94, 7.72, 25.57], [-6.84, 5.81, 25.61], [-9.57, 7.69, 27.49], [-8.21, 1.92, 27.51], [-8.21, 5.77, 27.53], [-9.59, 3.87, 27.51], [-6.78, 5.8, 29.42], [-10.92, 7.69, 29.46], [-10.89, 3.86, 29.45], [-6.78, 1.87, 29.42], [-10.41, 3.8, 6.93], [-7.32, 5.8, 6.91], [-7.36, 1.84, 6.94], [-10.46, 7.72, 6.95], [-10.63, 7.67, 53.57], [-6.32, 5.71, 52.74], [-6.23, 2.02, 52.72], [-5.11, 0.04, 53.25], [-8.03, 1.88, 51.25], [-9.53, 7.69, 51.32], [-3.92, 7.68, 51.22], [-8.07, 5.75, 51.11], [-5.28, 7.66, 49.26], [-6.69, 1.87, 49.19], [-6.69, 5.79, 49.2], [-10.78, 7.75, 49.18], [-8.04, 5.81, 47.28], [-3.96, 7.71, 47.23], [-9.43, 7.71, 47.23], [-8.05, 1.85, 47.18], [-10.78, 7.66, 45.3], [-6.69, 5.77, 45.24], [-6.69, 1.89, 45.25], [-5.3, 7.75, 45.2], [-8.04, 1.94, 43.31], [-9.43, 7.71, 43.27], [-3.96, 7.71, 43.26], [-8.05, 5.73, 43.21], [-5.31, 7.66, 41.33], [-6.69, 1.89, 41.28], [-6.69, 5.77, 41.29], [-10.77, 7.75, 41.23], [-8.04, 5.81, 39.35], [-3.96, 7.71, 39.3], [-9.43, 7.71, 39.3], [-8.05, 1.85, 39.25], [-10.78, 7.66, 37.37], [-6.69, 5.77, 37.31], [-6.69, 1.89, 37.32], [-5.3, 7.75, 37.27], [-8.05, 1.93, 35.4], [-9.43, 7.71, 35.35], [-3.95, 7.71, 35.35], [-8.04, 5.73, 35.27], [-5.31, 7.69, 33.44], [-6.71, 1.9, 33.38], [-6.66, 5.77, 33.36], [-10.77, 7.74, 33.31], [-8.1, 5.78, 31.43], [-9.54, 3.79, 31.36], [-9.45, 0.01, 31.36], [-8.07, 1.89, 31.38], [-5.16, 3.79, 53.57], [-0.85, 1.83, 52.74], [-0.76, 5.89, 52.72], [-10.58, 3.92, 53.25], [-2.56, 5.75, 51.25], [-4.06, 3.81, 51.32], [-9.39, 3.81, 51.22], [-2.6, 1.87, 51.11], [-10.75, 3.79, 49.26], [-1.21, 5.75, 49.19], [-1.22, 1.91, 49.2], [-5.31, 3.87, 49.18], [-2.57, 1.94, 47.28], [-9.43, 3.83, 47.23], [-3.96, 3.83, 47.23], [-2.58, 5.73, 47.18], [-5.31, 3.78, 45.3], [-1.22, 1.89, 45.24], [-1.22, 5.77, 45.25], [-10.77, 3.88, 45.2], [-2.57, 5.81, 43.31], [-3.96, 3.83, 43.27], [-9.43, 3.83, 43.26], [-2.58, 1.85, 43.21], [-10.78, 3.78, 41.33], [-1.22, 5.77, 41.28], [-1.22, 1.89, 41.29], [-5.3, 3.88, 41.23], [-2.57, 1.94, 39.35], [-9.43, 3.83, 39.3], [-3.96, 3.83, 39.3], [-2.58, 5.73, 39.25], [-5.31, 3.78, 37.37], [-1.22, 1.89, 37.31], [-1.22, 5.77, 37.32], [-10.77, 3.88, 37.27], [-2.58, 5.81, 35.4], [-3.96, 3.83, 35.35], [-9.42, 3.83, 35.35], [-2.57, 1.85, 35.27], [-10.77, 3.81, 33.44], [-1.23, 5.77, 33.39], [-1.19, 1.9, 33.36], [-5.3, 3.86, 33.32], [-2.63, 1.92, 31.43], [-4.02, 7.65, 31.39], [-4.01, 3.89, 31.34], [-2.59, 5.74, 31.39]], "relaxed_positions_A": [[-4.06, 3.8, 8.13], [-2.75, 5.78, 8.15], [-2.75, 1.87, 8.17], [-4.12, 7.72, 8.17], [-1.36, 1.85, 10.05], [-5.46, 3.82, 10.06], [-5.47, 7.69, 10.08], [-1.37, 5.77, 10.09], [-4.1, 7.66, 11.99], [-2.74, 1.87, 12.01], [-2.73, 5.75, 12.01], [-4.1, 3.84, 12.03], [-1.37, 5.72, 13.92], [-5.47, 7.68, 13.94], [-5.47, 3.8, 13.94], [-1.37, 1.89, 13.96], [-4.1, 3.79, 15.86], [-2.74, 5.75, 15.88], [-2.74, 1.88, 15.88], [-4.1, 7.71, 15.9], [-1.37, 1.86, 17.8], [-5.47, 3.82, 17.82], [-5.47, 7.7, 17.82], [-1.37, 5.78, 17.84], [-4.1, 7.69, 19.74], [-2.74, 1.89, 19.76], [-2.74, 5.77, 19.76], [-4.1, 3.85, 19.78], [-1.37, 5.76, 21.68], [-5.47, 7.72, 21.7], [-5.47, 3.84, 21.7], [-1.37, 1.92, 21.72], [-4.1, 3.83, 23.62], [-2.74, 5.79, 23.63], [-2.74, 1.91, 23.63], [-4.1, 7.75, 23.65], [-1.37, 1.89, 25.57], [-5.47, 3.84, 25.58], [-5.47, 7.73, 25.56], [-1.37, 5.8, 25.59], [-4.13, 7.7, 27.48], [-2.74, 1.88, 27.54], [-2.75, 5.8, 27.5], [-4.09, 3.87, 27.54], [-1.36, 5.72, 29.4], [-5.4, 7.73, 29.48], [-5.45, 3.83, 29.47], [-1.29, 1.96, 29.45], [-4.94, 3.8, 6.93], [-1.85, 5.8, 6.91], [-1.89, 1.84, 6.94], [-4.99, 7.72, 6.95], [-9.53, 3.8, 8.13], [-8.22, 5.78, 8.15], [-8.22, 1.87, 8.17], [-9.59, 7.72, 8.17], [-6.83, 1.85, 10.05], [-10.94, 3.82, 10.06], [-0.0, 7.69, 10.08], [-6.84, 5.77, 10.09], [-9.57, 7.66, 11.99], [-8.21, 1.87, 12.01], [-8.2, 5.75, 12.01], [-9.57, 3.84, 12.03], [-6.84, 5.72, 13.92], [0.0, 7.68, 13.94], [0.0, 3.8, 13.94], [-6.84, 1.89, 13.96], [-9.57, 3.79, 15.86], [-8.21, 5.75, 15.88], [-8.21, 1.88, 15.88], [-9.57, 7.71, 15.9], [-6.84, 1.86, 17.8], [0.0, 3.82, 17.82], [0.0, 7.7, 17.82], [-6.84, 5.78, 17.84], [-9.57, 7.69, 19.74], [-8.21, 1.89, 19.76], [-8.21, 5.77, 19.76], [-9.57, 3.85, 19.78], [-6.84, 5.76, 21.68], [0.0, 7.72, 21.7], [0.0, 3.84, 21.7], [-6.84, 1.92, 21.72], [-9.57, 3.83, 23.62], [-8.21, 5.79, 23.63], [-8.21, 1.91, 23.63], [-9.57, 7.75, 23.65], [-6.84, 1.89, 25.55], [-0.0, 3.85, 25.56], [-10.94, 7.72, 25.58], [-6.84, 5.8, 25.61], [-9.56, 7.7, 27.5], [-8.21, 1.92, 27.51], [-8.21, 5.77, 27.53], [-9.59, 3.87, 27.51], [-6.79, 5.8, 29.44], [-10.92, 7.69, 29.47], [-10.89, 3.88, 29.45], [-6.79, 1.88, 29.42], [-10.41, 3.8, 6.93], [-7.32, 5.8, 6.91], [-7.36, 1.84, 6.94], [-10.46, 7.72, 6.95], [-10.63, 7.68, 53.6], [-6.32, 5.72, 52.78], [-6.23, 2.02, 52.76], [-5.12, 0.04, 53.29], [-8.03, 1.88, 51.28], [-9.53, 7.69, 51.36], [-3.92, 7.69, 51.25], [-8.07, 5.76, 51.14], [-5.28, 7.67, 49.29], [-6.69, 1.88, 49.22], [-6.69, 5.79, 49.23], [-10.78, 7.76, 49.22], [-8.04, 5.82, 47.31], [-3.96, 7.72, 47.27], [-9.43, 7.71, 47.26], [-8.05, 1.86, 47.21], [-10.79, 7.67, 45.33], [-6.7, 5.78, 45.28], [-6.7, 1.9, 45.28], [-5.31, 7.76, 45.23], [-8.04, 1.94, 43.35], [-9.43, 7.72, 43.3], [-3.96, 7.71, 43.3], [-8.05, 5.73, 43.25], [-5.32, 7.67, 41.37], [-6.7, 1.9, 41.31], [-6.7, 5.77, 41.32], [-10.78, 7.76, 41.27], [-8.04, 5.82, 39.38], [-3.96, 7.72, 39.34], [-9.43, 7.71, 39.33], [-8.05, 1.86, 39.28], [-10.79, 7.67, 37.4], [-6.7, 5.78, 37.35], [-6.7, 1.9, 37.35], [-5.31, 7.76, 37.3], [-8.05, 1.94, 35.43], [-9.44, 7.71, 35.37], [-3.96, 7.71, 35.38], [-8.04, 5.73, 35.29], [-5.31, 7.69, 33.46], [-6.71, 1.9, 33.4], [-6.66, 5.77, 33.37], [-10.77, 7.74, 33.33], [-8.11, 5.78, 31.45], [-9.55, 3.8, 31.36], [-9.45, 0.02, 31.37], [-8.07, 1.9, 31.4], [-5.16, 3.8, 53.6], [-0.85, 1.84, 52.78], [-0.76, 5.9, 52.76], [-10.59, 3.92, 53.29], [-2.56, 5.76, 51.28], [-4.06, 3.81, 51.36], [-9.39, 3.81, 51.25], [-2.6, 1.88, 51.14], [-10.75, 3.79, 49.29], [-1.22, 5.76, 49.22], [-1.22, 1.91, 49.23], [-5.31, 3.88, 49.22], [-2.57, 1.94, 47.31], [-9.43, 3.84, 47.27], [-3.96, 3.84, 47.26], [-2.58, 5.73, 47.21], [-5.32, 3.79, 45.33], [-1.23, 1.9, 45.28], [-1.23, 5.77, 45.28], [-10.78, 3.88, 45.23], [-2.57, 5.82, 43.35], [-3.96, 3.84, 43.3], [-9.43, 3.84, 43.3], [-2.58, 1.86, 43.25], [-10.79, 3.79, 41.37], [-1.23, 5.78, 41.31], [-1.23, 1.9, 41.32], [-5.31, 3.88, 41.27], [-2.57, 1.94, 39.38], [-9.43, 3.84, 39.34], [-3.96, 3.84, 39.33], [-2.58, 5.73, 39.28], [-5.32, 3.79, 37.4], [-1.23, 1.9, 37.35], [-1.23, 5.77, 37.35], [-10.78, 3.88, 37.3], [-2.58, 5.82, 35.42], [-3.96, 3.84, 35.37], [-9.42, 3.83, 35.38], [-2.57, 1.85, 35.3], [-10.77, 3.81, 33.46], [-1.23, 5.77, 33.4], [-1.2, 1.9, 33.37], [-5.3, 3.86, 33.33], [-2.63, 1.92, 31.44], [-4.02, 7.66, 31.4], [-4.01, 3.89, 31.35], [-2.59, 5.74, 31.4]], "largest_force_eV_per_A": 0.016}, "notes_on_the_results": {"warnings": ["Alone, the slab of Si₃Ge has states deep in its gap, as a face that isn't fully reconstructed does. Its bare levels, the dipole and the work may therefore be far from a real surface's, and so may the line-up where the crystals hardly bond."]}, "run_times": ["structure search with the learned potential PET-MAD and D3 (200 atoms): 316 s on 16 vCPUs (Intel Xeon).", "r²SCAN+rVV10 potentials and edges of a bulk crystal in our DFT code, 2 runs (4 to 8 atoms): 4 to 8 s each on 16 vCPUs (AMD EPYC).", "HSE06 band edges of a bulk crystal in our DFT code, 2 runs (4 to 8 atoms): 7 to 18 s each on 16 vCPUs (AMD EPYC, Intel Xeon).", "r²SCAN+rVV10 relaxation of a slab in our DFT code, 3 runs (96 to 200 atoms): 120 to 290 s each on 16 vCPUs (AMD EPYC).", "r²SCAN+rVV10 single point of a slab in our DFT code, 3 runs (96 to 200 atoms): 41 to 377 s each on 16 vCPUs (AMD EPYC)."]}